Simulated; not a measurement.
{"formula": "Ra(OH)Br·2H2O", "space_group": "P4/nmm", "property": "Bader charges", "method": {"name": "r²SCAN+rVV10, with Bader's analysis of the density", "program": "our DFT code", "known_error": "In our tests on over 100 crystals, our DFT code's and VASP's mean charges of an element differed by 0.01 e in the median, and by about 0.3 e at most, in perchlorates, where our DFT code's match a calculation with all the electrons."}, "notes": ["Sites are numbered by element in the order of the structure's list, and are given only where an element's atoms differ by 0.05 e or more.", "A Bader charge is not an oxidation state: in a salt it's usually smaller, and in an alloy it also counts how the atoms share the space.", "Our own script averages the atoms' charges, and gives any maximum of the density on a bond between two like atoms of a non-metal or metalloid to those atoms.", "The values leave out spin–orbit coupling.", "The remaining notes are on the crystal's structure and ground state.", "Nearly all the compounds of Ra from which the hull is built are copies of like elements' compounds, so a missing competing phase is likelier than usual.", "The gap in r²SCAN+rVV10 is typically 20 to 30% too narrow, by our tests."], "values": {"mean_charges_e": {"Ra": 1.65, "O": -1.32, "H": 0.62, "Br": -0.8}, "charges_of_unlike_sites_e": {"O1": -1.26, "O2": -1.35, "H1": 0.54, "H2": 0.64}, "mean_basin_volumes_Å3": {"Ra": 28.9, "O": 16.6, "H": 1.8, "Br": 38.5}}, "structure": {"origin_choice": 2, "cell": {"a": 4.634, "c": 11.744}, "sites": [["Ra", "2c", 0.25, 0.25, 0.1955], ["O", "2c", 0.25, 0.25, 0.5611], ["O", "4f", 0.75, 0.25, 0.3369], ["H", "2c", 0.25, 0.25, 0.4792], ["H", "8i", 0.25, 0.5726, 0.6135], ["Br", "2c", 0.25, 0.25, 0.9001]], "relaxed_in": "r²SCAN+rVV10", "starting_structure": "a guess, made by putting other elements into another crystal's structure, with its cell estimated from like compounds, by learned potentials and a fit to DFT's volumes"}, "ground_state": {"method": "r²SCAN+rVV10", "program": "our DFT code", "energy_above_hull_meV_per_atom": 0, "magnetic_order": "none"}, "run_times": {"this_property": ["Our DFT code, r²SCAN+rVV10 single point with Bader charges (20 atoms, 144 k-points): 61 s on 4 vCPUs (Intel Xeon)."]}}